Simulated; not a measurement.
{"series": "Adsorption of the compounds M(NMe2)4 on amorphous SiO₂ with 4.1 Si–CH₃ per nm²", "what_changes": "the central atom M", "about": "These values are gathered from the members' own records, and the series may have further members that aren't given here. A pair of members is compared in the methods that have both. The methods disagree on it if two put it in opposite orders, each by more than any stated margin, and it's otherwise too close to tell if one is within that margin. Signs are counted likewise. A percentage is null where the mean size is within the margin. Agreement between methods doesn't show that they're right.", "quantities": [{"quantity": "adsorption energy, in eV", "methods_and_checks": ["Plane-wave PAW DFT, with one adsorbate in a periodic slab's cell. A learned potential proposed the poses, r²SCAN+rVV10 relaxed the best, and the other functionals took its lowest structure, which they relaxed again on metals and left as it was elsewhere, so another form may be lower in them. Each value is for the lowest structure found in which the adsorbate stays whole, counted from the clean slab and the free adsorbate, and is negative for binding. A member that reacted in every start, or in effect in its lowest structure, is missing. Reactions weren't searched for and no barrier was calculated, so a member with no remark on a lower product may be only metastable too. Members can also differ in their cell, as each one's coverage shows, and unlike surfaces in their slab's thickness and in how fully they're ended."], "members": [{"member": "Zr(NMe2)4", "note": "0.7 per nm²; no bond to the surface, reaching below the outermost atoms; its class is unchecked against measurements", "r²SCAN+rVV10": -0.82, "rev-vdW-DF2": -0.76, "RPBE-D3": -0.89, "HSE06-D3": -0.96, "ωB97M-V": -0.91}, {"member": "Mo(NMe2)4", "note": "0.7 per nm²; no bond to the surface, reaching below the outermost atoms; its class is unchecked against measurements", "r²SCAN+rVV10": -0.67, "rev-vdW-DF2": -0.6, "RPBE-D3": -0.75, "HSE06-D3": -0.81, "ωB97M-V": -0.76}, {"member": "Sn(NMe2)4", "note": "0.7 per nm²; no bond to the surface, reaching below the outermost atoms; its class is unchecked against measurements", "r²SCAN+rVV10": -0.78, "rev-vdW-DF2": -0.73, "RPBE-D3": -0.81, "HSE06-D3": -0.93, "ωB97M-V": -0.88}], "agreement": {"margin": 0.05, "all methods": {"on_each_member's_sign": {"agree": 3, "disagree": 0}, "on_each_pair's_order": {"agree": 2, "disagree": 0, "too_close_to_tell": 1}}, "rev-vdW-DF2 against r²SCAN+rVV10": {"on_each_member's_sign": {"agree": 3, "disagree": 0}, "on_each_pair's_order": {"agree": 2, "disagree": 0, "too_close_to_tell": 1}, "mean_difference": 0.06, "mean_absolute_difference_as_percent_of_the_mean_size": 7.9, "mean_absolute_difference_in_changes_between_members_as_percent_of_their_mean_size": 13.3}, "RPBE-D3 against r²SCAN+rVV10": {"on_each_member's_sign": {"agree": 3, "disagree": 0}, "on_each_pair's_order": {"agree": 2, "disagree": 0, "too_close_to_tell": 1}, "mean_difference": -0.06, "mean_absolute_difference_as_percent_of_the_mean_size": 7.9, "mean_absolute_difference_in_changes_between_members_as_percent_of_their_mean_size": 33.3}, "HSE06-D3 against r²SCAN+rVV10": {"on_each_member's_sign": {"agree": 3, "disagree": 0}, "on_each_pair's_order": {"agree": 2, "disagree": 0, "too_close_to_tell": 1}, "mean_difference": -0.143, "mean_absolute_difference_as_percent_of_the_mean_size": 18.9, "mean_absolute_difference_in_changes_between_members_as_percent_of_their_mean_size": 6.7}, "ωB97M-V against r²SCAN+rVV10": {"on_each_member's_sign": {"agree": 3, "disagree": 0}, "on_each_pair's_order": {"agree": 2, "disagree": 0, "too_close_to_tell": 1}, "mean_difference": -0.0933, "mean_absolute_difference_as_percent_of_the_mean_size": 12.3, "mean_absolute_difference_in_changes_between_members_as_percent_of_their_mean_size": 6.7}}}]}